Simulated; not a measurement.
{"material": "P-4m2 InGaP₂(112) [zincblende (110)] on P-4m2 CdZnTe₂(100) [zincblende (110)]", "family": "junctions of semiconductors and insulators", "design": {"substrate": "CdZnTe2", "film": "InGaP2", "fit": 1}, "method": "One abrupt interface between two stoichiometric slabs in vacuum, at 0 K, with the film strained to the substrate. Indices are on the axes of each space group's standard setting. Each crystal was relaxed beforehand in r²SCAN+rVV10 in VASP. The learned potential PET-MAD ranked its faces and endings, and with D3 chose the arrangement, and but for magnetic metals and some other magnets set the film's thinning and inner displacements and each slab's far face, which DFT holds as they are. r²SCAN+rVV10 in our DFT code (PAW, 480 eV, dipole correction) relaxed up to 6 Å on each side of the interface, and the same atoms of each slab alone, for up to three pairs of endings. The values are those of the pair with the highest work of separation less the cost of its two cuts, which is the potential's less what the bare slabs gain in DFT. Band edges are those of the unstrained bulk crystals in HSE06, plus any spin–orbit shift from r²SCAN in VASP, lined up by the atoms' potentials in each slab's middle, and followed to the interface along any field there.", "check_against_measurements": {"summary": "The valence offsets were compared with published measurements on 103 pairs, whatever face was measured, and the conduction offsets on 40, many of them derived from measured gaps. They were 0.91 and 0.93 eV off (root mean square). Half of the valence offsets were within 0.38 eV, but 19 missed by over 1 eV, and the worst by 3.9 eV. Sorted afterwards, those with a face that is said to be made neutral by a partly filled plane, or with a warning of a field, did no better than predicting no change, and those with a gap of over 6 eV were about 1.2 eV off. The work and the dipole are unchecked. About a fifth of the library was added after this comparison: most of its magnets, ordered alloys and semimetals, every crystal of over 24 atoms, and those with Pr, Nd or a noble gas.", "properties": {"valence offset": {"bar": "missed, with a mean error in a change of 0.92 eV, against a bar of 0.35 and 1.76 for predicting no change", "least_change_taken_as_resolved": "0.95 eV"}, "conduction offset": {"bar": "missed, with a mean error in a change of 0.70 eV, against a bar of 0.35 and 1.42 for predicting no change", "least_change_taken_as_resolved": "0.95 eV"}}}, "warnings": ["Under this face, CdZnTe₂'s ordered cell has planes with unlike shares of Cd and Zn, where a random alloy's are alike. So its bare levels and the values belong to this ordering and ending, and needn't be the alloy's.", "CdZnTe₂ is a small ordered cell, which stands for a crystal whose mixed atoms are usually disordered. Its gap and band edges may differ from a random one's by a few tenths of an eV.", "InGaP₂ is a small ordered cell, which stands for a crystal whose mixed atoms are usually disordered. Its gap and band edges may differ from a random one's by a few tenths of an eV.", "Nothing tests how far the two crystals would react in time, or whether this interface could be grown. Other faces, endings or oxygen contents can give very different values."], "caution": "Some of these results are doubtful; see the notes after them.", "substrate": {"formula": "CdZnTe2", "space_group": "P-4m2", "lattice_lengths_A": [4.431, 4.431, 6.381], "face": "(100)", "cells_in_the_ending": 1, "outer_planes_before_relaxing": "ZnTe, CdTe at 2.2 Å", "on_the_relaxed_bare_face": "each element's outermost atom lies at a depth of 0.0 Å for Te, 0.8 Å for Zn and 2.3 Å for Cd", "hse06_gap_eV": 1.53, "r2scan_rvv10_gap_without_spin_orbit_coupling_eV": 1.36, "spin_orbit_coupling_included": true, "bare_ionisation_energy_eV": 5.42, "bare_electron_affinity_eV": 3.89}, "film": {"formula": "InGaP2", "space_group": "P-4m2", "lattice_lengths_A": [3.985, 3.985, 5.709], "face": "(112)", "cells_in_the_ending": 1, "outer_planes_before_relaxing": "InGaP₂, InGaP₂ at 2.1 Å", "on_the_relaxed_bare_face": "each element's outermost atom lies at a depth of 0.0 Å for P, 0.7 Å for In and 0.8 Å for Ga", "note": "The lattice lengths are the unstrained crystal's, and the bare levels the strained film's.", "hse06_gap_eV": 1.78, "r2scan_rvv10_gap_without_spin_orbit_coupling_eV": 1.39, "spin_orbit_coupling_included": true, "bare_ionisation_energy_eV": 5.47, "bare_electron_affinity_eV": 3.69}, "fit": "2 cells of InGaP₂(112) on 3 of CdZnTe₂(100), with [11-1] along [011], in 84.8 Å² and 148 atoms; the film is strained by −2.3% and −4.0% in the plane and +2.3% along its normal", "values": {"valence_offset_eV": -0.13, "conduction_offset_eV": 0.12, "work_of_separation_J_per_m2": 0.49, "shortest_distance_across_A": 2.3, "interface_dipole_eV": -0.07, "alignment": "between types I and II, as the two conduction edges are nearly level"}, "standard_errors": {"work_of_separation_J_per_m2": 0.01, "valence_offset_eV": 0.07, "conduction_offset_eV": 0.07, "interface_dipole_eV": 0.12, "shortest_distance_across_A": 0.09}, "definitions": {"valence_offset_eV": "The film's valence edge less the substrate's.", "conduction_offset_eV": "The film's conduction edge less the substrate's.", "work_of_separation_J_per_m2": "The energy to part the interface into two relaxed slabs, with the film still strained.", "shortest_distance_across_A": "The shortest distance between an atom of the substrate and one of the film.", "interface_dipole_eV": "How far joining raises the film's levels against the substrate's, from where a common vacuum level puts them.", "standard_errors": "Rough allowances for tied endings, a field in a slab, charge in r²SCAN's bands or a semimetal's gap on the k-mesh. They aren't statistical, and leave out the method's own error."}, "search": ["the learned potential PET-MAD, with D3's dispersion, relaxed 32 placings of 2 pairs of endings, and has a work of separation of 0.44 J/m² for this one", "CdZnTe₂ ends, before relaxing and in one cell of its face, in ZnTe, CdTe at 2.2 Å", "InGaP₂ ends, before relaxing and in one cell of its face, in InGaP₂, InGaP₂ at 2.1 Å", "CdZnTe₂'s indices are on its ordered cell's axes, and its (100) is the (110) face of its parent zincblende", "InGaP₂'s indices are on its ordered cell's axes, and its (112) is the (110) face of its parent zincblende"], "other_endings": ["in the same DFT with CdZnTe₂ ending in CdTe, ZnTe at 2.2 Å, which ranks 0.02 J/m² behind: valence offset +0.02 eV, conduction offset +0.27 eV, dipole +0.17 eV and work of separation 0.47 J/m², with a bare ionisation energy of 5.32 eV for CdZnTe₂ and P–Cd nearest across (its joined cell's furthest atom, of Cd, moved 1.30 Å; less sure, for a rearranged joined cell)", "another pair of endings ties with the first, in this ranking or in the potential's alone, so its values could have come first"], "bonding": "shortest distance across 2.30 Å (P–Zn, the film's atom first); contacts within 1.17 times their covalent radii and 0.7 Å of both atoms' shortest: P–Zn 3.5 per nm² at 2.30–2.51 Å, Ga–Zn 1.2 per nm² at 2.45 Å, P–Te 1.2 per nm² at 2.47 Å, Ga–Te 1.2 per nm² at 2.69 Å, In–Te 1.2 per nm² at 2.80 Å", "structure": {"cell_A": [[4.431, 6.381, 0.0], [-8.861, 6.381, 0.0], [0.0, 0.0, 57.6]], "symbols": "Cd Te Zn Te Cd Te Zn Te Cd Te Zn Te Cd Te Zn Te Cd Te Zn Te Cd Te Zn Te Cd Te Zn Te Cd Te Zn Te Cd Te Zn Te Cd Te Zn Te Cd Te Zn Te Cd Te Zn Te Cd Te Zn Te Cd Te Zn Te Cd Te Zn Te P In Ga P P In Ga P P In Ga P P In Ga P P In Ga P P In Ga P P In Ga P P In Ga P P In Ga P P In Ga P P In Ga P P In Ga P P In Ga P P In Ga P P In Ga P P In Ga P P In Ga P P In Ga P P In Ga P P In Ga P P In Ga P P In Ga P", "substrate_atoms": 60, "positions_from_the_learned_potential_A": [[-4.43, 5.92, 7.98], [-2.22, 10.85, 7.26], [-2.22, 9.61, 9.56], [-4.43, 8.13, 9.62], [-4.43, 6.38, 11.83], [-2.22, 11.03, 11.83], [-2.22, 9.57, 14.04], [-4.43, 8.11, 14.04], [-4.43, 6.38, 16.26], [-2.22, 11.03, 16.26], [-2.22, 9.57, 18.47], [-4.43, 8.11, 18.47], [-4.43, 6.38, 20.69], [-2.22, 11.03, 20.69], [-2.19, 9.59, 22.92], [-4.41, 8.19, 22.82], [-4.35, 6.4, 24.92], [-6.68, 4.88, 25.02], [-2.18, 10.44, 27.52], [-3.94, 8.18, 27.09], [-4.43, 12.3, 7.98], [2.21, 4.46, 7.26], [2.21, 3.23, 9.56], [-0.0, 1.75, 9.62], [0.0, 0.0, 11.83], [2.22, 4.65, 11.83], [2.22, 3.19, 14.04], [0.0, 1.73, 14.04], [0.0, 0.0, 16.26], [2.22, 4.65, 16.26], [2.22, 3.19, 18.47], [0.0, 1.73, 18.47], [0.0, 0.0, 20.69], [2.22, 4.65, 20.69], [2.21, 3.25, 22.93], [-0.0, 1.74, 22.87], [4.18, 6.31, 24.98], [2.27, 4.36, 25.29], [-6.45, 8.12, 27.59], [-0.23, 1.79, 27.17], [-0.0, 5.92, 7.98], [-2.22, 4.46, 7.26], [-2.22, 3.23, 9.56], [-0.0, 8.13, 9.62], [0.0, 6.38, 11.83], [-2.22, 4.65, 11.83], [-2.22, 3.19, 14.04], [-0.0, 8.11, 14.04], [0.0, 6.38, 16.26], [-2.22, 4.65, 16.26], [-2.22, 3.19, 18.47], [-0.0, 8.11, 18.47], [0.0, 6.38, 20.69], [-2.22, 4.65, 20.69], [-2.23, 3.13, 22.85], [-0.01, 8.06, 22.98], [0.15, 6.09, 25.04], [-2.23, 4.63, 25.04], [-2.33, 3.44, 27.37], [0.11, 8.08, 27.12], [-5.02, 10.74, 50.34], [-4.77, 3.53, 49.63], [-2.54, 6.62, 49.58], [-6.95, 7.58, 50.15], [-3.95, 7.62, 48.03], [-3.99, 10.11, 48.07], [-6.16, 6.9, 48.0], [-6.09, 4.57, 47.81], [-7.26, 7.64, 46.01], [-2.85, 6.94, 45.87], [-5.04, 3.7, 45.87], [-4.94, 10.93, 45.84], [-6.16, 4.47, 43.95], [-6.18, 6.96, 43.85], [-3.93, 10.12, 43.85], [-3.85, 7.79, 43.76], [-5.03, 10.87, 41.9], [-5.06, 3.79, 41.8], [-2.81, 6.95, 41.8], [-7.16, 7.81, 41.7], [-3.91, 7.71, 39.85], [-3.94, 10.19, 39.75], [-6.12, 6.97, 39.75], [-6.04, 4.64, 39.65], [-7.22, 7.73, 37.8], [-2.82, 7.02, 37.7], [-4.99, 3.81, 37.7], [-4.92, 11.04, 37.6], [-6.1, 4.56, 35.74], [-6.13, 7.04, 35.65], [-3.87, 10.21, 35.64], [-3.8, 7.87, 35.55], [-4.99, 10.95, 33.67], [-4.99, 3.82, 33.64], [-2.7, 7.03, 33.62], [-7.14, 7.92, 33.55], [-3.75, 7.8, 31.66], [-3.91, 10.32, 31.47], [-5.91, 7.04, 31.77], [-6.0, 4.74, 31.57], [-6.94, 7.62, 29.79], [-2.93, 6.94, 29.41], [-5.2, 4.06, 29.49], [-4.76, 11.12, 29.17], [-0.59, 7.55, 50.34], [-0.34, 0.34, 49.63], [1.89, 3.43, 49.58], [-2.52, 4.39, 50.15], [0.48, 4.42, 48.03], [0.44, 6.92, 48.07], [-1.73, 3.71, 48.0], [-1.66, 1.38, 47.81], [-2.83, 4.45, 46.01], [1.58, 3.75, 45.87], [-0.61, 0.51, 45.87], [-0.51, 7.74, 45.84], [-1.73, 1.28, 43.95], [-1.75, 3.77, 43.85], [0.5, 6.93, 43.85], [0.58, 4.6, 43.76], [-0.6, 7.68, 41.9], [-0.63, 0.6, 41.8], [1.62, 3.76, 41.8], [-2.73, 4.62, 41.7], [0.52, 4.51, 39.85], [0.49, 7.0, 39.75], [-1.69, 3.78, 39.75], [-1.61, 1.45, 39.65], [-2.79, 4.54, 37.8], [1.61, 3.83, 37.7], [-0.56, 0.62, 37.7], [-0.49, 7.85, 37.6], [-1.67, 1.37, 35.74], [-1.7, 3.85, 35.65], [0.56, 7.02, 35.64], [0.64, 4.68, 35.55], [-0.49, 7.73, 33.67], [-0.61, 0.68, 33.56], [1.66, 3.86, 33.62], [-2.67, 4.69, 33.47], [0.48, 4.59, 31.66], [0.53, 7.06, 31.45], [-1.75, 3.86, 31.43], [-1.57, 1.53, 31.38], [-2.85, 4.46, 29.41], [1.98, 3.74, 29.9], [-0.32, 0.63, 29.61], [-0.68, 8.05, 29.48]], "relaxed_positions_A": [[-4.43, 5.92, 7.98], [-2.22, 10.85, 7.26], [-2.22, 9.61, 9.56], [-4.43, 8.13, 9.62], [-4.43, 6.38, 11.83], [-2.22, 11.03, 11.83], [-2.22, 9.57, 14.04], [-4.43, 8.11, 14.04], [-4.43, 6.38, 16.26], [-2.22, 11.03, 16.26], [-2.22, 9.57, 18.47], [-4.43, 8.11, 18.47], [-4.43, 6.38, 20.69], [-2.22, 11.03, 20.69], [-2.24, 9.63, 22.97], [-4.46, 8.18, 22.84], [-4.44, 6.35, 24.91], [-6.75, 4.83, 25.16], [-2.64, 10.62, 27.8], [-3.87, 8.14, 27.05], [-4.43, 12.3, 7.98], [2.21, 4.46, 7.26], [2.21, 3.23, 9.56], [-0.0, 1.75, 9.62], [0.0, 0.0, 11.83], [2.22, 4.65, 11.83], [2.22, 3.19, 14.04], [0.0, 1.73, 14.04], [0.0, 0.0, 16.26], [2.22, 4.65, 16.26], [2.22, 3.19, 18.47], [0.0, 1.73, 18.47], [0.0, 0.0, 20.69], [2.22, 4.65, 20.69], [2.18, 3.29, 22.95], [-0.02, 1.76, 22.84], [4.18, 6.35, 24.95], [2.18, 4.49, 25.24], [-6.34, 7.97, 27.58], [-0.07, 1.86, 27.13], [-0.0, 5.92, 7.98], [-2.22, 4.46, 7.26], [-2.22, 3.23, 9.56], [-0.0, 8.13, 9.62], [0.0, 6.38, 11.83], [-2.22, 4.65, 11.83], [-2.22, 3.19, 14.04], [0.0, 8.11, 14.04], [0.0, 6.38, 16.26], [-2.22, 4.65, 16.26], [-2.22, 3.19, 18.47], [0.0, 8.11, 18.47], [0.0, 6.38, 20.69], [-2.22, 4.65, 20.69], [-2.27, 3.12, 22.85], [-0.08, 8.07, 22.98], [-0.02, 6.2, 25.09], [-2.31, 4.57, 25.06], [-2.37, 3.31, 27.37], [0.78, 7.32, 27.65], [-4.99, 10.73, 50.33], [-4.73, 3.52, 49.62], [-2.5, 6.61, 49.57], [-6.91, 7.57, 50.14], [-3.91, 7.61, 48.02], [-3.96, 10.1, 48.07], [-6.13, 6.89, 47.99], [-6.06, 4.56, 47.8], [-7.23, 7.63, 46.0], [-2.81, 6.93, 45.86], [-5.0, 3.69, 45.86], [-4.9, 10.92, 45.83], [-6.12, 4.46, 43.94], [-6.15, 6.95, 43.84], [-3.89, 10.11, 43.84], [-3.82, 7.78, 43.75], [-5.0, 10.86, 41.89], [-5.02, 3.78, 41.79], [-2.77, 6.94, 41.79], [-7.12, 7.8, 41.69], [-3.87, 7.7, 39.84], [-3.9, 10.18, 39.74], [-6.08, 6.96, 39.74], [-6.0, 4.63, 39.64], [-7.18, 7.72, 37.79], [-2.78, 7.01, 37.69], [-4.96, 3.8, 37.69], [-4.88, 11.03, 37.59], [-6.06, 4.55, 35.73], [-6.09, 7.03, 35.64], [-3.83, 10.2, 35.64], [-3.76, 7.86, 35.54], [-4.96, 10.93, 33.64], [-4.95, 3.82, 33.61], [-2.67, 7.03, 33.59], [-7.12, 7.91, 33.54], [-3.71, 7.79, 31.63], [-3.86, 10.31, 31.45], [-5.89, 7.03, 31.76], [-5.94, 4.72, 31.53], [-6.89, 7.65, 29.79], [-2.91, 6.89, 29.37], [-5.2, 4.05, 29.36], [-4.68, 11.19, 29.15], [-0.56, 7.54, 50.33], [-0.3, 0.33, 49.62], [1.93, 3.42, 49.57], [-2.48, 4.38, 50.14], [0.52, 4.41, 48.02], [0.47, 6.91, 48.07], [-1.7, 3.7, 47.99], [-1.63, 1.37, 47.8], [-2.79, 4.44, 46.0], [1.62, 3.74, 45.86], [-0.57, 0.5, 45.86], [-0.47, 7.73, 45.83], [-1.69, 1.27, 43.94], [-1.72, 3.76, 43.84], [0.54, 6.92, 43.84], [0.61, 4.59, 43.75], [-0.57, 7.67, 41.89], [-0.59, 0.59, 41.79], [1.66, 3.75, 41.79], [-2.69, 4.61, 41.69], [0.56, 4.5, 39.84], [0.53, 6.99, 39.74], [-1.65, 3.77, 39.74], [-1.57, 1.44, 39.64], [-2.75, 4.53, 37.79], [1.65, 3.82, 37.69], [-0.53, 0.61, 37.69], [-0.45, 7.84, 37.59], [-1.63, 1.36, 35.73], [-1.66, 3.84, 35.64], [0.6, 7.01, 35.64], [0.67, 4.67, 35.54], [-0.47, 7.73, 33.69], [-0.59, 0.66, 33.54], [1.68, 3.86, 33.58], [-2.62, 4.68, 33.45], [0.54, 4.58, 31.58], [0.52, 7.07, 31.48], [-1.71, 3.84, 31.4], [-1.57, 1.51, 31.35], [-2.83, 4.42, 29.37], [2.0, 3.78, 29.74], [-0.27, 0.71, 29.56], [-0.69, 8.04, 29.51]], "largest_force_eV_per_A": 0.061}, "notes_on_the_results": {"warnings": ["The joined cell has rearranged, moving an atom of Zn in CdZnTe₂ by 1.6 Å, and another search could end elsewhere."]}, "run_times": ["structure search with the learned potential PET-MAD and D3 (148 atoms): 326 s on 16 vCPUs (AMD EPYC).", "r²SCAN+rVV10 potentials and edges of a bulk crystal in our DFT code, 2 runs (4 atoms): 5 s each on 16 vCPUs (AMD EPYC).", "HSE06 band edges of a bulk crystal in our DFT code, 2 runs (4 atoms): 8 s each on 16 vCPUs (AMD EPYC).", "r²SCAN+rVV10 relaxation of a slab in our DFT code, 5 runs (60 to 148 atoms): 47 to 527 s each on 16 vCPUs (AMD EPYC, Intel Xeon).", "r²SCAN+rVV10 single point of a slab in our DFT code, 5 runs (60 to 148 atoms): 76 to 247 s each on 16 vCPUs (AMD EPYC, Intel Xeon)."]}